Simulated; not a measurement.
{"series": "Thermal ALD on Mo(110) from MoOF4", "what_changes": "the co-reactant", "about": "These values are gathered from the members' own records, and the series may have further members that aren't given here. A pair of members is compared in the methods that have both. The methods disagree on it if two put it in opposite orders, each by more than any stated margin, and it's otherwise too close to tell if one is within that margin. Signs are counted likewise. A percentage is null where the mean size is within the margin. Agreement between methods doesn't show that they're right.", "quantities": [{"quantity": "the lowest temperature at which the film grows, limited or not, in K", "methods_and_checks": ["Our own mean-field simulations of thermal ALD on one face of the film, every 25 °C from 50 to 650 °C, with rate constants from plane-wave DFT: rev-vdW-DF2's structures and vibrations, and each functional's single points. Doses are 10 Pa of the precursor for 2 s and 100 Pa of each co-reactant for 10 s. optB88-vdW is close kin to rev-vdW-DF2, and RPBE has no dispersion, which can give a molecule a false barrier to landing. The model has only the film's own surface and buries free carbon only where a quantity says so, so it can miss the decomposition that ends a real window. It assumes that by-products never return, so that an uphill cycle can run, that a dose of Si or B limits itself, and that just one layer of a compound film can react in a cycle, and mixes freely. It also assumes that H and a co-reactant's own species don't crowd the precursor's, though in DFT's layers they do. Many windows rest on that, so a note gives rev-vdW-DF2's value with shared crowding where it differs. Each cycle has its own list of steps, whose choice can change a carbon-bearing precursor's growth hundreds of times, and decide whether there is any. A full layer can jam, since a step's products need their whole size in it, which can give a false lack of growth. Growth can be very sensitive to those sizes: making one residue 7% smaller cut one cycle's a hundredfold, and giving fragments that differ only in H their own sizes, in place of one, moved some onsets by over 200 K, in several functionals alike. Growth counts as the film's where it's near its composition, the precursor doesn't go on depositing with its residues, and no one foreign solid stays favoured, with over one atom a nm² of its foreign elements on the face, through all the doses (in unlimited growth, the precursor's) of the last cycle, or of most of the last ones where they swing. One usually is after some dose, so a real film may be impure. Growth doesn't count as self-limited where a longer dose of the precursor, or of a co-reactant with Al or Zn, was found to raise the deposit steeply, to several layers. All four functionals put every checked deposition from a halide, a carbonyl or RuO4 too far uphill, by about half of its enthalpy's mean size, so a lack of growth, or etching, may be false even where they agree. This model missed our pass mark against published processes (70% of each outcome right, and temperatures within 50 K, better than guessing their median and 75% in order). So did an earlier version, whose cases guided its changes. It ran at its own doses, on flat faces, and is fitted to no case, but wasn't built blind to any. Growth counted, self-limited or not, at any temperature that the paper tried, unless one foreign solid stayed favoured. The figures are rev-vdW-DF2's. Its new cases are too few for a pass. Of 6 processes that grew the metal, it grew it in 3, but all of those are just old cases with one more dose. In 6 that grew an oxide or a nitride, it grew no metal, but nothing else either. For 7 precursors, its temperatures of decomposition were a mean 219 K from the published ones (42% of the absolute temperature; +162 K with its sign), or 120 K (23%; +40 K) if their carbon can become graphite, against 85 K for guessing their median. Many of the published ones are only upper bounds, and one is disputed. On the old cases, which are no test of the changes, it grew the metal in 19 of the 24 that did (RPBE in 4, and rev-vdW-DF2 in 2 if every adsorbate crowds every other), and wrongly in 3 of the 11 that didn't. It was off by 78 K (16%; +58 K) in 18 lowest reported temperatures of growth, against 47 K for guessing, and by 267 K (50%; +255 K) in 8 of decomposition, or 126 K (24%; +37 K) with graphite, against 86 K. Temperatures outside 50 to 650 °C count as those ends, and without graphite 9 of the 15 precursors didn't decompose below 650 °C. Most of the processes that grew the metal burn the ligands of Ru, Rh or Ir, and none confirms the model's growth from a chloride, or of a silicide or an aluminide. The model also missed our pass mark on published processes for Co, Cu, Ni, Pt, W and four nitrides, with no silicide or aluminide among them. They were listed beforehand, but the model was then changed after runs on closely related cycles, and a few weren't calculated. In rev-vdW-DF2 it grew the metal in 13 of 15 that did (7 if every adsorbate crowds every other, and 4 in RPBE), though two of those were only a Cu precursor's own decomposition. The count stayed at 13 until more of nitrogen's steps were added, which made it 14, but that came after these results had been seen, so the gain is no test. It grew the metal in just 2 of 12 more that had been set aside as poorer tests. It grew a conducting nitride in 2 of 10 that did, and only from 450 °C. Of 28 that gave an oxide, another nitride or nothing, it wrongly grew the conductor in 11 (4 with that crowding), and nothing in 14. With O₂ or O₃ as the only co-reactant, all 12 processes of Co, Cu, Ni and W really gave oxides, but it gave the metal in 7. It was off by a mean 122 K (23% of the absolute temperature; +89 K with its sign) in 11 lowest reported temperatures of growth, most of all on the nitrides, against 79 K for guessing their median. In 11 temperatures of decomposition, many only bounds and none on Cu or Ni, it was off by 264 K (51%; +264 K), or 135 K (26%; +84 K) with graphite, against 66 K. Those figures count as 650 °C the 2 that didn't grow below that, and the 7 that didn't decompose (1 with graphite)."], "members": [{"member": "(CH3)2NNH2", "note": "None up to 923 K in rev-vdW-DF2, r²SCAN+rVV10, optB88-vdW and RPBE. Up to 400 °C the film is etched as MoF4 in only some functionals (400 °C in RPBE), so that may be their error. Near or below the simulated amounts of O*, DFT's layers rebuild the face or react, so their saturation is unsure, and a real face may go on reacting."}, {"member": "(CH3)3CNH2", "note": "None up to 923 K in rev-vdW-DF2, r²SCAN+rVV10, optB88-vdW and RPBE. Up to 400 °C the film is etched as MoF4 in only some functionals (400 °C in RPBE), so that may be their error. Near or below the simulated amounts of O*, DFT's layers rebuild the face or react, so their saturation is unsure, and a real face may go on reacting."}, {"member": "Al(CH3)3", "note": "None up to 923 K in rev-vdW-DF2, r²SCAN+rVV10, optB88-vdW and RPBE. MoOF3 leaves as fast as its vapour pressure in the model allows at 175 °C in r²SCAN+rVV10. That rate is an upper bound, and the pressure can be several powers of ten off, so any etching, onset or end of growth there is unsure."}, {"member": "AlH3(N(CH3)3)", "note": "None up to 923 K in rev-vdW-DF2, r²SCAN+rVV10, optB88-vdW and RPBE. How much of it would form wasn't calculated. No calculated solid limits how fast AlHF2 can leave, so that volatility is assumed. AlF or AlF3 leaves as fast as its vapour pressure in the model allows at 275 to 350, 400 to 425 and 475 °C in rev-vdW-DF2; 425 to 625 °C in r²SCAN+rVV10; 250 to 375 and 425 to 500 °C in optB88-vdW; 175 to 225 °C in RPBE. That rate is an upper bound, and the pressure can be several powers of ten off, so any etching, onset or end of growth there is unsure. At 300 °C in rev-vdW-DF2; 275 to 300 °C in optB88-vdW the cycles don't settle, but swing, and their mean is given. Such swings need the model's uniform layer, and may not be real. Near or below the simulated amounts of O*, DFT's layers rebuild the face or react, so their saturation is unsure, and a real face may go on reacting."}, {"member": "B2H6", "note": "None up to 923 K in r²SCAN+rVV10. With shared crowding, 798 K. The cycles already deposit from 598 K in rev-vdW-DF2 (solid B2O3) and 598 K in optB88-vdW (solid B2O3), and only the favouring of that solid keeps this from counting. How much of it would form wasn't calculated. MoF4 or MoOF3 leaves as fast as its vapour pressure in the model allows at 175 to 200 °C in r²SCAN+rVV10. That rate is an upper bound, and the pressure can be several powers of ten off, so any etching, onset or end of growth there is unsure. Near or below the simulated amounts of O*, DFT's layers rebuild the face or react, so their saturation is unsure, and a real face may go on reacting.", "rev-vdW-DF2": 698.0, "optB88-vdW": 698.0, "RPBE": 598.0}, {"member": "CH3CH(CH3)OH", "note": "None up to 923 K in rev-vdW-DF2, r²SCAN+rVV10, optB88-vdW and RPBE. Up to 400 °C the film is etched as MoF4 in only some functionals (400 °C in RPBE), so that may be their error. Near or below the simulated amounts of O*, DFT's layers rebuild the face or react, so their saturation is unsure, and a real face may go on reacting."}, {"member": "CH3CH2I and then H2", "note": "With shared crowding, 598 K. At 350 °C rev-vdW-DF2 favours solid MoO2 after MoOF4, by 0.13 eV an atom; and MoO2 after CH3CH2I, by 0.07 eV an atom. The model keeps such atoms on top, for another dose to remove, so a real film may be less pure, or that solid. Up to 400 °C the film is etched as MoF4 in only some functionals (400 °C in RPBE), so that may be their error. Near or below the simulated amounts of O*, DFT's layers rebuild the face or react, so their saturation is unsure, and a real face may go on reacting.", "rev-vdW-DF2": 573.0, "r²SCAN+rVV10": 623.0, "optB88-vdW": 573.0, "RPBE": 523.0}, {"member": "CH3CH2OH", "note": "None up to 923 K in rev-vdW-DF2, r²SCAN+rVV10, optB88-vdW and RPBE. Up to 400 °C the film is etched as MoF4 in only some functionals (400 °C in RPBE), so that may be their error. Near or below the simulated amounts of O*, DFT's layers rebuild the face or react, so their saturation is unsure, and a real face may go on reacting."}, {"member": "CH3OH", "note": "None up to 923 K in r²SCAN+rVV10 and RPBE. At 525 °C rev-vdW-DF2 favours solid MoO2 after MoOF4, by 0.03 eV an atom; and MoC after CH3OH, by 0.37 eV an atom. The model keeps such atoms on top, for another dose to remove, so a real film may be less pure, or that solid. Up to 400 °C the film is etched as MoF4 in only some functionals (375 to 400 °C in RPBE), so that may be their error. Near or below the simulated amounts of O*, DFT's layers rebuild the face or react, so their saturation is unsure, and a real face may go on reacting.", "rev-vdW-DF2": 798.0, "optB88-vdW": 798.0}, {"member": "CO", "note": "None up to 923 K in rev-vdW-DF2, r²SCAN+rVV10, optB88-vdW and RPBE. Up to 400 °C the film is etched as MoF4 in only some functionals (400 °C in RPBE), so that may be their error. Near or below the simulated amounts of O*, DFT's layers rebuild the face or react, so their saturation is unsure, and a real face may go on reacting."}, {"member": "H2", "note": "With shared crowding, 598 K. At 350 °C rev-vdW-DF2 favours solid MoO2 after MoOF4, by 0.13 eV an atom. The model keeps such atoms on top, for another dose to remove, so a real film may be less pure, or that solid. Near or below the simulated amounts of O*, DFT's layers rebuild the face or react, so their saturation is unsure, and a real face may go on reacting.", "rev-vdW-DF2": 573.0, "r²SCAN+rVV10": 623.0, "optB88-vdW": 573.0, "RPBE": 523.0}, {"member": "H2O", "note": "None up to 923 K in rev-vdW-DF2, r²SCAN+rVV10, optB88-vdW and RPBE. Near or below the simulated amounts of O*, DFT's layers rebuild the face or react, so their saturation is unsure, and a real face may go on reacting."}, {"member": "HCHO", "note": "None up to 923 K in rev-vdW-DF2, r²SCAN+rVV10, optB88-vdW and RPBE. Near or below the simulated amounts of O*, DFT's layers rebuild the face or react, so their saturation is unsure, and a real face may go on reacting."}, {"member": "HCOOH", "note": "None up to 923 K in rev-vdW-DF2, r²SCAN+rVV10 and RPBE. Near or below the simulated amounts of C* and O*, DFT's layers rebuild the face or react, so their saturation is unsure, and a real face may go on reacting."}, {"member": "HI and then H2", "note": "With shared crowding, 798 K. At 325 °C rev-vdW-DF2 favours solid MoO2 after MoOF4, by 0.14 eV an atom. The model keeps such atoms on top, for another dose to remove, so a real film may be less pure, or that solid. Near or below the simulated amounts of O*, DFT's layers rebuild the face or react, so their saturation is unsure, and a real face may go on reacting.", "rev-vdW-DF2": 523.0, "r²SCAN+rVV10": 623.0, "optB88-vdW": 548.0, "RPBE": 523.0}, {"member": "N2H4", "note": "None up to 923 K in r²SCAN+rVV10 and RPBE. With shared crowding, 823 K. The cycles already deposit from 723 K in rev-vdW-DF2 (solid Mo2N), and only the favouring of that solid keeps this from counting. How much of it would form wasn't calculated. At 325 °C in RPBE the cycles don't settle, but swing, and their mean is given. Such swings need the model's uniform layer, and may not be real. Up to 400 °C the film is etched as MoF4 in only some functionals (350 to 400 °C in RPBE), so that may be their error. Near or below the simulated amounts of NH*, N* and O*, DFT's layers rebuild the face or react, so their saturation is unsure, and a real face may go on reacting.", "rev-vdW-DF2": 748.0, "optB88-vdW": 748.0}, {"member": "NH3", "note": "None up to 923 K in r²SCAN+rVV10 and RPBE. With shared crowding, 873 K. At 475 °C rev-vdW-DF2 favours solid MoO2 after MoOF4, by 0.15 eV an atom; and MoN after NH3, by 0.17 eV an atom. The model keeps such atoms on top, for another dose to remove, so a real film may be less pure, or that solid. Up to 400 °C the film is etched as MoF4 in only some functionals (350 to 400 °C in RPBE), so that may be their error. Near or below the simulated amounts of O*, DFT's layers rebuild the face or react, so their saturation is unsure, and a real face may go on reacting.", "rev-vdW-DF2": 748.0, "optB88-vdW": 773.0}, {"member": "NH3 and then H2", "note": "With shared crowding, 598 K. The cycles already deposit from 573 K in rev-vdW-DF2 (solid MoN), 623 K in r²SCAN+rVV10 (solid MoN) and 573 K in optB88-vdW (solid MoN), and only the favouring of that solid keeps this from counting. How much of it would form wasn't calculated. Up to 400 °C the film is etched as MoO2F2 in only some functionals (400 °C in RPBE), so that may be their error. Near or below the simulated amounts of O*, DFT's layers rebuild the face or react, so their saturation is unsure, and a real face may go on reacting.", "rev-vdW-DF2": 723.0, "r²SCAN+rVV10": 923.0, "optB88-vdW": 723.0, "RPBE": 523.0}, {"member": "Si2H6", "note": "With shared crowding, 373 K. The cycles already deposit from 323 K in rev-vdW-DF2 (solid SiO2) and 323 K in optB88-vdW (solid SiO2), and only the favouring of that solid keeps this from counting. How much of it would form wasn't calculated. At 250 °C rev-vdW-DF2 favours solid MoO2 after MoOF4, by 0.12 eV an atom; and MoSi2 after Si2H6, by 0.52 eV an atom. The model keeps such atoms on top, for another dose to remove, so a real film may be less pure, or that solid. MoF5 or MoOF3 or SiO leaves as fast as its vapour pressure in the model allows at 100 and 550 to 650 °C in rev-vdW-DF2; 50, 150 and 550 to 650 °C in optB88-vdW; 425 to 475 °C in RPBE. That rate is an upper bound, and the pressure can be several powers of ten off, so any etching, onset or end of growth there is unsure.", "r²SCAN+rVV10": 373.0, "RPBE": 373.0}, {"member": "SiH(CH3)3", "note": "None up to 923 K in rev-vdW-DF2, r²SCAN+rVV10, optB88-vdW and RPBE. The cycles already deposit from 698 K in r²SCAN+rVV10 (solid C), and only the favouring of that solid keeps this from counting. How much of it would form wasn't calculated. MoF5 leaves as fast as its vapour pressure in the model allows at 50 °C in r²SCAN+rVV10. That rate is an upper bound, and the pressure can be several powers of ten off, so any etching, onset or end of growth there is unsure. Near or below the simulated amounts of C*, DFT's layers rebuild the face or react, so their saturation is unsure, and a real face may go on reacting."}, {"member": "SiH4", "note": "With shared crowding, none. The cycles already deposit from 323 K in rev-vdW-DF2 (solid MoSi2), 323 K in r²SCAN+rVV10 (solid MoSi2) and 323 K in optB88-vdW (solid SiO2), and only the favouring of that solid keeps this from counting. How much of it would form wasn't calculated. At 250 °C rev-vdW-DF2 favours solid MoO2 after MoOF4, by 0.12 eV an atom; and Si after SiH4, by 2.68 eV an atom. The model keeps such atoms on top, for another dose to remove, so a real film may be less pure, or that solid. MoF5 or MoO2F2 or MoOF3 leaves as fast as its vapour pressure in the model allows at 100 °C in rev-vdW-DF2; 50 °C in r²SCAN+rVV10; 50 and 150 °C in optB88-vdW. That rate is an upper bound, and the pressure can be several powers of ten off, so any etching, onset or end of growth there is unsure. At 50 °C in rev-vdW-DF2; 50 °C in optB88-vdW the cycles don't settle, but swing, and their mean is given. Such swings need the model's uniform layer, and may not be real.", "rev-vdW-DF2": 373.0, "r²SCAN+rVV10": 398.0, "RPBE": 373.0}, {"member": "Zn(C2H5)2", "note": "None up to 923 K in rev-vdW-DF2, r²SCAN+rVV10, optB88-vdW and RPBE. How much of it would form wasn't calculated. Zn or ZnF2 leaves as fast as its vapour pressure in the model allows at 75 °C in rev-vdW-DF2; 200 and 425 to 450 °C in r²SCAN+rVV10. That rate is an upper bound, and the pressure can be several powers of ten off, so any etching, onset or end of growth there is unsure."}, {"member": "chd", "note": "None up to 923 K in rev-vdW-DF2, r²SCAN+rVV10, optB88-vdW and RPBE. Up to 400 °C the film is etched as MoF4 in only some functionals (400 °C in RPBE), so that may be their error. Near or below the simulated amounts of O*, DFT's layers rebuild the face or react, so their saturation is unsure, and a real face may go on reacting."}]}, {"quantity": "the width of the film's window of self-limited growth up to 400 °C, in K (25 for each temperature in it)", "methods_and_checks": ["Our own mean-field simulations of thermal ALD on one face of the film, every 25 °C from 50 to 650 °C, with rate constants from plane-wave DFT: rev-vdW-DF2's structures and vibrations, and each functional's single points. Doses are 10 Pa of the precursor for 2 s and 100 Pa of each co-reactant for 10 s. optB88-vdW is close kin to rev-vdW-DF2, and RPBE has no dispersion, which can give a molecule a false barrier to landing. The model has only the film's own surface and buries free carbon only where a quantity says so, so it can miss the decomposition that ends a real window. It assumes that by-products never return, so that an uphill cycle can run, that a dose of Si or B limits itself, and that just one layer of a compound film can react in a cycle, and mixes freely. It also assumes that H and a co-reactant's own species don't crowd the precursor's, though in DFT's layers they do. Many windows rest on that, so a note gives rev-vdW-DF2's value with shared crowding where it differs. Each cycle has its own list of steps, whose choice can change a carbon-bearing precursor's growth hundreds of times, and decide whether there is any. A full layer can jam, since a step's products need their whole size in it, which can give a false lack of growth. Growth can be very sensitive to those sizes: making one residue 7% smaller cut one cycle's a hundredfold, and giving fragments that differ only in H their own sizes, in place of one, moved some onsets by over 200 K, in several functionals alike. Growth counts as the film's where it's near its composition, the precursor doesn't go on depositing with its residues, and no one foreign solid stays favoured, with over one atom a nm² of its foreign elements on the face, through all the doses (in unlimited growth, the precursor's) of the last cycle, or of most of the last ones where they swing. One usually is after some dose, so a real film may be impure. Growth doesn't count as self-limited where a longer dose of the precursor, or of a co-reactant with Al or Zn, was found to raise the deposit steeply, to several layers. All four functionals put every checked deposition from a halide, a carbonyl or RuO4 too far uphill, by about half of its enthalpy's mean size, so a lack of growth, or etching, may be false even where they agree. This model missed our pass mark against published processes (70% of each outcome right, and temperatures within 50 K, better than guessing their median and 75% in order). So did an earlier version, whose cases guided its changes. It ran at its own doses, on flat faces, and is fitted to no case, but wasn't built blind to any. Growth counted, self-limited or not, at any temperature that the paper tried, unless one foreign solid stayed favoured. The figures are rev-vdW-DF2's. Its new cases are too few for a pass. Of 6 processes that grew the metal, it grew it in 3, but all of those are just old cases with one more dose. In 6 that grew an oxide or a nitride, it grew no metal, but nothing else either. For 7 precursors, its temperatures of decomposition were a mean 219 K from the published ones (42% of the absolute temperature; +162 K with its sign), or 120 K (23%; +40 K) if their carbon can become graphite, against 85 K for guessing their median. Many of the published ones are only upper bounds, and one is disputed. On the old cases, which are no test of the changes, it grew the metal in 19 of the 24 that did (RPBE in 4, and rev-vdW-DF2 in 2 if every adsorbate crowds every other), and wrongly in 3 of the 11 that didn't. It was off by 78 K (16%; +58 K) in 18 lowest reported temperatures of growth, against 47 K for guessing, and by 267 K (50%; +255 K) in 8 of decomposition, or 126 K (24%; +37 K) with graphite, against 86 K. Temperatures outside 50 to 650 °C count as those ends, and without graphite 9 of the 15 precursors didn't decompose below 650 °C. Most of the processes that grew the metal burn the ligands of Ru, Rh or Ir, and none confirms the model's growth from a chloride, or of a silicide or an aluminide. The model also missed our pass mark on published processes for Co, Cu, Ni, Pt, W and four nitrides, with no silicide or aluminide among them. They were listed beforehand, but the model was then changed after runs on closely related cycles, and a few weren't calculated. In rev-vdW-DF2 it grew the metal in 13 of 15 that did (7 if every adsorbate crowds every other, and 4 in RPBE), though two of those were only a Cu precursor's own decomposition. The count stayed at 13 until more of nitrogen's steps were added, which made it 14, but that came after these results had been seen, so the gain is no test. It grew the metal in just 2 of 12 more that had been set aside as poorer tests. It grew a conducting nitride in 2 of 10 that did, and only from 450 °C. Of 28 that gave an oxide, another nitride or nothing, it wrongly grew the conductor in 11 (4 with that crowding), and nothing in 14. With O₂ or O₃ as the only co-reactant, all 12 processes of Co, Cu, Ni and W really gave oxides, but it gave the metal in 7. It was off by a mean 122 K (23% of the absolute temperature; +89 K with its sign) in 11 lowest reported temperatures of growth, most of all on the nitrides, against 79 K for guessing their median. In 11 temperatures of decomposition, many only bounds and none on Cu or Ni, it was off by 264 K (51%; +264 K), or 135 K (26%; +84 K) with graphite, against 66 K. Those figures count as 650 °C the 2 that didn't grow below that, and the 7 that didn't decompose (1 with graphite)."], "members": [{"member": "(CH3)2NNH2", "note": "Up to 400 °C the film is etched as MoF4 in only some functionals (400 °C in RPBE), so that may be their error. Near or below the simulated amounts of O*, DFT's layers rebuild the face or react, so their saturation is unsure, and a real face may go on reacting.", "rev-vdW-DF2": 0.0, "r²SCAN+rVV10": 0.0, "optB88-vdW": 0.0, "RPBE": 0.0}, {"member": "(CH3)3CNH2", "note": "Up to 400 °C the film is etched as MoF4 in only some functionals (400 °C in RPBE), so that may be their error. Near or below the simulated amounts of O*, DFT's layers rebuild the face or react, so their saturation is unsure, and a real face may go on reacting.", "rev-vdW-DF2": 0.0, "r²SCAN+rVV10": 0.0, "optB88-vdW": 0.0, "RPBE": 0.0}, {"member": "Al(CH3)3", "note": "MoOF3 leaves as fast as its vapour pressure in the model allows at 175 °C in r²SCAN+rVV10. That rate is an upper bound, and the pressure can be several powers of ten off, so any etching, onset or end of growth there is unsure.", "rev-vdW-DF2": 0.0, "r²SCAN+rVV10": 0.0, "optB88-vdW": 0.0, "RPBE": 0.0}, {"member": "AlH3(N(CH3)3)", "note": "No calculated solid limits how fast AlHF2 can leave, so that volatility is assumed. AlF or AlF3 leaves as fast as its vapour pressure in the model allows at 275 to 350, 400 to 425 and 475 °C in rev-vdW-DF2; 425 to 625 °C in r²SCAN+rVV10; 250 to 375 and 425 to 500 °C in optB88-vdW; 175 to 225 °C in RPBE. That rate is an upper bound, and the pressure can be several powers of ten off, so any etching, onset or end of growth there is unsure. At 300 °C in rev-vdW-DF2; 275 to 300 °C in optB88-vdW the cycles don't settle, but swing, and their mean is given. Such swings need the model's uniform layer, and may not be real. Near or below the simulated amounts of O*, DFT's layers rebuild the face or react, so their saturation is unsure, and a real face may go on reacting.", "rev-vdW-DF2": 0.0, "r²SCAN+rVV10": 0.0, "optB88-vdW": 0.0, "RPBE": 0.0}, {"member": "B2H6", "note": "MoF4 or MoOF3 leaves as fast as its vapour pressure in the model allows at 175 to 200 °C in r²SCAN+rVV10. That rate is an upper bound, and the pressure can be several powers of ten off, so any etching, onset or end of growth there is unsure. Near or below the simulated amounts of O*, DFT's layers rebuild the face or react, so their saturation is unsure, and a real face may go on reacting.", "rev-vdW-DF2": 0.0, "r²SCAN+rVV10": 0.0, "optB88-vdW": 0.0, "RPBE": 100.0}, {"member": "CH3CH(CH3)OH", "note": "Up to 400 °C the film is etched as MoF4 in only some functionals (400 °C in RPBE), so that may be their error. Near or below the simulated amounts of O*, DFT's layers rebuild the face or react, so their saturation is unsure, and a real face may go on reacting.", "rev-vdW-DF2": 0.0, "r²SCAN+rVV10": 0.0, "optB88-vdW": 0.0, "RPBE": 0.0}, {"member": "CH3CH2I and then H2", "note": "At 350 °C rev-vdW-DF2 favours solid MoO2 after MoOF4, by 0.13 eV an atom; and MoO2 after CH3CH2I, by 0.07 eV an atom. The model keeps such atoms on top, for another dose to remove, so a real film may be less pure, or that solid. Up to 400 °C the film is etched as MoF4 in only some functionals (400 °C in RPBE), so that may be their error. Near or below the simulated amounts of O*, DFT's layers rebuild the face or react, so their saturation is unsure, and a real face may go on reacting.", "rev-vdW-DF2": 100.0, "r²SCAN+rVV10": 75.0, "optB88-vdW": 125.0, "RPBE": 150.0}, {"member": "CH3CH2OH", "note": "Up to 400 °C the film is etched as MoF4 in only some functionals (400 °C in RPBE), so that may be their error. Near or below the simulated amounts of O*, DFT's layers rebuild the face or react, so their saturation is unsure, and a real face may go on reacting.", "rev-vdW-DF2": 0.0, "r²SCAN+rVV10": 0.0, "optB88-vdW": 0.0, "RPBE": 0.0}, {"member": "CH3OH", "note": "Up to 400 °C the film is etched as MoF4 in only some functionals (375 to 400 °C in RPBE), so that may be their error. Near or below the simulated amounts of O*, DFT's layers rebuild the face or react, so their saturation is unsure, and a real face may go on reacting.", "rev-vdW-DF2": 0.0, "r²SCAN+rVV10": 0.0, "optB88-vdW": 0.0, "RPBE": 0.0}, {"member": "CO", "note": "Up to 400 °C the film is etched as MoF4 in only some functionals (400 °C in RPBE), so that may be their error. Near or below the simulated amounts of O*, DFT's layers rebuild the face or react, so their saturation is unsure, and a real face may go on reacting.", "rev-vdW-DF2": 0.0, "r²SCAN+rVV10": 0.0, "optB88-vdW": 0.0, "RPBE": 0.0}, {"member": "H2", "note": "With shared crowding, 100 K. At 350 °C rev-vdW-DF2 favours solid MoO2 after MoOF4, by 0.13 eV an atom. The model keeps such atoms on top, for another dose to remove, so a real film may be less pure, or that solid. Near or below the simulated amounts of O*, DFT's layers rebuild the face or react, so their saturation is unsure, and a real face may go on reacting.", "rev-vdW-DF2": 125.0, "r²SCAN+rVV10": 75.0, "optB88-vdW": 125.0, "RPBE": 150.0}, {"member": "H2O", "note": "Near or below the simulated amounts of O*, DFT's layers rebuild the face or react, so their saturation is unsure, and a real face may go on reacting.", "rev-vdW-DF2": 0.0, "r²SCAN+rVV10": 0.0, "optB88-vdW": 0.0, "RPBE": 0.0}, {"member": "HCHO", "note": "Near or below the simulated amounts of O*, DFT's layers rebuild the face or react, so their saturation is unsure, and a real face may go on reacting.", "rev-vdW-DF2": 0.0, "r²SCAN+rVV10": 0.0, "optB88-vdW": 0.0, "RPBE": 0.0}, {"member": "HCOOH", "note": "Near or below the simulated amounts of C* and O*, DFT's layers rebuild the face or react, so their saturation is unsure, and a real face may go on reacting.", "rev-vdW-DF2": 0.0, "r²SCAN+rVV10": 0.0, "optB88-vdW": 25.0, "RPBE": 0.0}, {"member": "HI and then H2", "note": "With shared crowding, 0 K. At 325 °C rev-vdW-DF2 favours solid MoO2 after MoOF4, by 0.14 eV an atom. The model keeps such atoms on top, for another dose to remove, so a real film may be less pure, or that solid. Near or below the simulated amounts of O*, DFT's layers rebuild the face or react, so their saturation is unsure, and a real face may go on reacting.", "rev-vdW-DF2": 150.0, "r²SCAN+rVV10": 75.0, "optB88-vdW": 100.0, "RPBE": 125.0}, {"member": "N2H4", "note": "At 325 °C in RPBE the cycles don't settle, but swing, and their mean is given. Such swings need the model's uniform layer, and may not be real. Up to 400 °C the film is etched as MoF4 in only some functionals (350 to 400 °C in RPBE), so that may be their error. Near or below the simulated amounts of NH*, N* and O*, DFT's layers rebuild the face or react, so their saturation is unsure, and a real face may go on reacting.", "rev-vdW-DF2": 0.0, "r²SCAN+rVV10": 0.0, "optB88-vdW": 0.0, "RPBE": 0.0}, {"member": "NH3", "note": "Up to 400 °C the film is etched as MoF4 in only some functionals (350 to 400 °C in RPBE), so that may be their error. Near or below the simulated amounts of O*, DFT's layers rebuild the face or react, so their saturation is unsure, and a real face may go on reacting.", "rev-vdW-DF2": 0.0, "r²SCAN+rVV10": 0.0, "optB88-vdW": 0.0, "RPBE": 0.0}, {"member": "NH3 and then H2", "note": "With shared crowding, 100 K. Up to 400 °C the film is etched as MoO2F2 in only some functionals (400 °C in RPBE), so that may be their error. Near or below the simulated amounts of O*, DFT's layers rebuild the face or react, so their saturation is unsure, and a real face may go on reacting.", "rev-vdW-DF2": 0.0, "r²SCAN+rVV10": 0.0, "optB88-vdW": 0.0, "RPBE": 125.0}, {"member": "Si2H6", "note": "With shared crowding, 50 K. At 250 °C rev-vdW-DF2 favours solid MoO2 after MoOF4, by 0.12 eV an atom; and MoSi2 after Si2H6, by 0.52 eV an atom. The model keeps such atoms on top, for another dose to remove, so a real film may be less pure, or that solid. MoF5 or MoOF3 or SiO leaves as fast as its vapour pressure in the model allows at 100 and 550 to 650 °C in rev-vdW-DF2; 50, 150 and 550 to 650 °C in optB88-vdW; 425 to 475 °C in RPBE. That rate is an upper bound, and the pressure can be several powers of ten off, so any etching, onset or end of growth there is unsure.", "rev-vdW-DF2": 350.0, "r²SCAN+rVV10": 325.0, "optB88-vdW": 350.0, "RPBE": 325.0}, {"member": "SiH(CH3)3", "note": "MoF5 leaves as fast as its vapour pressure in the model allows at 50 °C in r²SCAN+rVV10. That rate is an upper bound, and the pressure can be several powers of ten off, so any etching, onset or end of growth there is unsure. Near or below the simulated amounts of C*, DFT's layers rebuild the face or react, so their saturation is unsure, and a real face may go on reacting.", "rev-vdW-DF2": 0.0, "r²SCAN+rVV10": 0.0, "optB88-vdW": 0.0, "RPBE": 0.0}, {"member": "SiH4", "note": "With shared crowding, 0 K. At 250 °C rev-vdW-DF2 favours solid MoO2 after MoOF4, by 0.12 eV an atom; and Si after SiH4, by 2.68 eV an atom. The model keeps such atoms on top, for another dose to remove, so a real film may be less pure, or that solid. MoF5 or MoO2F2 or MoOF3 leaves as fast as its vapour pressure in the model allows at 100 °C in rev-vdW-DF2; 50 °C in r²SCAN+rVV10; 50 and 150 °C in optB88-vdW. That rate is an upper bound, and the pressure can be several powers of ten off, so any etching, onset or end of growth there is unsure. At 50 °C in rev-vdW-DF2; 50 °C in optB88-vdW the cycles don't settle, but swing, and their mean is given. Such swings need the model's uniform layer, and may not be real.", "rev-vdW-DF2": 325.0, "r²SCAN+rVV10": 300.0, "optB88-vdW": 350.0, "RPBE": 325.0}, {"member": "Zn(C2H5)2", "note": "Zn or ZnF2 leaves as fast as its vapour pressure in the model allows at 75 °C in rev-vdW-DF2; 200 and 425 to 450 °C in r²SCAN+rVV10. That rate is an upper bound, and the pressure can be several powers of ten off, so any etching, onset or end of growth there is unsure.", "rev-vdW-DF2": 0.0, "r²SCAN+rVV10": 0.0, "optB88-vdW": 0.0, "RPBE": 0.0}, {"member": "chd", "note": "Up to 400 °C the film is etched as MoF4 in only some functionals (400 °C in RPBE), so that may be their error. Near or below the simulated amounts of O*, DFT's layers rebuild the face or react, so their saturation is unsure, and a real face may go on reacting.", "rev-vdW-DF2": 0.0, "r²SCAN+rVV10": 0.0, "optB88-vdW": 0.0, "RPBE": 0.0}], "agreement": {"margin": 25.0, "all methods but RPBE": {"on_each_member's_sign": {"agree": 5, "disagree": 0, "too_close_to_tell": 18}, "on_each_pair's_order": {"agree": 96, "disagree": 0, "too_close_to_tell": 157}}, "all methods": {"on_each_member's_sign": {"agree": 5, "disagree": 0, "too_close_to_tell": 18}, "on_each_pair's_order": {"agree": 92, "disagree": 0, "too_close_to_tell": 161}}, "r²SCAN+rVV10 against rev-vdW-DF2": {"on_each_member's_sign": {"agree": 5, "disagree": 0, "too_close_to_tell": 18}, "on_each_pair's_order": {"agree": 96, "disagree": 0, "too_close_to_tell": 157}, "mean_difference": -8.7, "mean_absolute_difference_as_percent_of_the_mean_size": 19.0, "mean_absolute_difference_in_changes_between_members_as_percent_of_their_mean_size": 19.0}, "optB88-vdW against rev-vdW-DF2": {"on_each_member's_sign": {"agree": 5, "disagree": 0, "too_close_to_tell": 18}, "on_each_pair's_order": {"agree": 96, "disagree": 0, "too_close_to_tell": 157}, "mean_difference": 1.09, "mean_absolute_difference_as_percent_of_the_mean_size": 11.9, "mean_absolute_difference_in_changes_between_members_as_percent_of_their_mean_size": 12.8}, "RPBE against rev-vdW-DF2": {"on_each_member's_sign": {"agree": 5, "disagree": 0, "too_close_to_tell": 18}, "on_each_pair's_order": {"agree": 92, "disagree": 0, "too_close_to_tell": 161}, "mean_difference": 10.9, "mean_absolute_difference_as_percent_of_the_mean_size": 33.3, "mean_absolute_difference_in_changes_between_members_as_percent_of_their_mean_size": 35.0}}}]}